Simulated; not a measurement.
{"material": "P4/nmm BiOF(001) on Pnna GeAsSe(001)", "family": "junctions of semiconductors and insulators", "design": {"substrate": "GeAsSe", "film": "BiOF", "fit": 1}, "method": "One abrupt interface between two stoichiometric slabs in vacuum, at 0 K, with the film strained to the substrate. Indices are on the axes of each space group's standard setting. Each crystal was relaxed beforehand in r²SCAN+rVV10 in VASP. The learned potential PET-MAD ranked its faces and endings, and with D3 chose the arrangement, and but for magnetic metals and some other magnets set the film's thinning and inner displacements and each slab's far face, which DFT holds as they are. r²SCAN+rVV10 in our DFT code (PAW, 480 eV, dipole correction) relaxed up to 6 Å on each side of the interface, and the same atoms of each slab alone, for up to three pairs of endings. The values are those of the pair with the highest work of separation less the cost of its two cuts, which is the potential's less what the bare slabs gain in DFT. Band edges are those of the unstrained bulk crystals in HSE06, plus any spin–orbit shift, lined up by the atoms' potentials in each slab's middle, and followed to the interface along any field there. The spin–orbit shifts of BiOF are HSE06's own, on that build. They're how far the whole zone's edges move, against the mean potential, when the coupling is turned on. The spin–orbit shifts of GeAsSe are from r²SCAN in VASP.", "check_against_measurements": {"summary": "The valence offsets were compared with published measurements on 103 pairs, whatever face was measured, and the conduction offsets on 40, many of them derived from measured gaps. They were 0.91 and 0.93 eV off (root mean square). Half of the valence offsets were within 0.38 eV, but 19 missed by over 1 eV, and the worst by 3.9 eV. Sorted afterwards, those with a face that is said to be made neutral by a partly filled plane, or with a warning of a field, did no better than predicting no change, and those with a gap of over 6 eV were about 1.2 eV off. The work and the dipole are unchecked. About a fifth of the library was added after this comparison: most of its magnets, ordered alloys and semimetals, every crystal of over 24 atoms, and those with Pr, Nd or a noble gas.", "properties": {"valence offset": {"bar": "missed, with a mean error in a change of 0.92 eV, against a bar of 0.35 and 1.76 for predicting no change", "least_change_taken_as_resolved": "0.95 eV"}, "conduction offset": {"bar": "missed, with a mean error in a change of 0.70 eV, against a bar of 0.35 and 1.42 for predicting no change", "least_change_taken_as_resolved": "0.95 eV"}}}, "warnings": ["Nothing tests how far the two crystals would react in time, or whether this interface could be grown. Other faces, endings or oxygen contents can give very different values."], "caution": "Some of these results are doubtful; see the notes after them.", "substrate": {"formula": "GeAsSe", "space_group": "Pnna", "lattice_lengths_A": [5.091, 10.189, 11.843], "face": "(001)", "cells_in_the_ending": 1, "outer_planes_before_relaxing": "As₂Se₂, Ge₃ at 1.6 Å, Ge at 1.8 Å", "on_the_relaxed_bare_face": "each element's outermost atom lies at a depth of 0.0 Å for Se, 0.3 Å for As and 1.5 Å for Ge", "hse06_gap_eV": 2.21, "r2scan_rvv10_gap_without_spin_orbit_coupling_eV": 1.83, "spin_orbit_coupling_included": true, "bare_ionisation_energy_eV": 6.01, "bare_electron_affinity_eV": 3.8}, "film": {"formula": "BiOF", "space_group": "P4/nmm", "lattice_lengths_A": [3.729, 3.729, 6.179], "face": "(001)", "cells_in_the_ending": 1, "outer_planes_before_relaxing": "F, Bi at 0.8 Å, O₂ at 2.1 Å", "on_the_relaxed_bare_face": "each element's outermost atom lies at a depth of 0.0 Å for F, 0.8 Å for Bi and 2.1 Å for O", "note": "The lattice lengths are the unstrained crystal's, and the bare levels the strained film's.", "hse06_gap_eV": 4.09, "r2scan_rvv10_gap_without_spin_orbit_coupling_eV": 3.78, "spin_orbit_coupling_included": true, "bare_ionisation_energy_eV": 7.52, "bare_electron_affinity_eV": 3.43}, "fit": "4 cells of BiOF(001) on 1 of GeAsSe(001), with [110] along [100], in 51.9 Å² and 120 atoms; the film is strained by −3.4% and −3.5% in the plane and +3.9% along its normal", "values": {"valence_offset_eV": -1.24, "conduction_offset_eV": 0.63, "work_of_separation_J_per_m2": 0.32, "shortest_distance_across_A": 3.39, "interface_dipole_eV": 0.26, "alignment": "straddling (type I), with the lower conduction edge in GeAsSe and the higher valence edge in GeAsSe"}, "standard_errors": {}, "definitions": {"valence_offset_eV": "The film's valence edge less the substrate's.", "conduction_offset_eV": "The film's conduction edge less the substrate's.", "work_of_separation_J_per_m2": "The energy to part the interface into two relaxed slabs, with the film still strained.", "shortest_distance_across_A": "The shortest distance between an atom of the substrate and one of the film.", "interface_dipole_eV": "How far joining raises the film's levels against the substrate's, from where a common vacuum level puts them."}, "search": ["the learned potential PET-MAD, with D3's dispersion, relaxed 32 placings, and has a work of separation of 0.35 J/m² for this one", "GeAsSe ends, before relaxing and in one cell of its face, in As₂Se₂, Ge₃ at 1.6 Å, Ge at 1.8 Å", "BiOF ends, before relaxing and in one cell of its face, in F, Bi at 0.8 Å, O₂ at 2.1 Å"], "other_endings": [], "bonding": "shortest distance across 3.39 Å (F–Se, the film's atom first); contacts within 1.17 times their covalent radii and 0.7 Å of both atoms' shortest: none", "structure": {"cell_A": [[5.091, 0.0, 0.0], [0.0, 10.189, 0.0], [0.0, 0.0, 56.0]], "symbols": "Se Se As As Ge Ge Ge Ge As As Se Se Se Se As As Ge Ge Ge Ge As As Se Se Se Se As As Ge Ge Ge Ge As As Se Se Se Se As As Ge Ge Ge Ge As As Se Se F Bi O O Bi F F Bi O O Bi F F Bi O O Bi F F Bi O O Bi F F Bi O O Bi F F Bi O O Bi F F Bi O O Bi F F Bi O O Bi F F Bi O O Bi F F Bi O O Bi F F Bi O O Bi F F Bi O O Bi F", "substrate_atoms": 48, "positions_from_the_learned_potential_A": [[4.74, 1.58, 7.55], [2.9, 8.61, 7.55], [0.4, 5.96, 7.83], [2.15, 4.23, 7.83], [3.82, 10.19, 9.04], [1.52, 7.64, 9.23], [1.03, 2.56, 9.23], [3.82, 5.1, 9.43], [0.41, 9.31, 10.63], [2.15, 0.88, 10.63], [4.72, 3.49, 10.91], [2.92, 6.7, 10.91], [0.36, 6.69, 13.53], [2.18, 3.5, 13.53], [4.69, 0.87, 13.77], [2.95, 9.32, 13.77], [1.27, 5.09, 15.02], [3.6, 2.55, 15.19], [4.04, 7.64, 15.19], [1.27, 0.0, 15.37], [4.69, 4.22, 16.62], [2.95, 5.97, 16.62], [0.36, 8.6, 16.85], [2.18, 1.59, 16.85], [4.73, 1.59, 19.45], [2.91, 8.6, 19.45], [0.4, 5.97, 19.69], [2.15, 4.22, 19.69], [3.82, 0.0, 20.94], [1.5, 7.64, 21.11], [1.05, 2.55, 21.11], [3.82, 5.09, 21.29], [0.4, 9.32, 22.54], [2.15, 0.87, 22.54], [4.73, 3.5, 22.77], [2.91, 6.69, 22.77], [0.35, 6.66, 25.39], [2.2, 3.52, 25.4], [4.69, 0.87, 25.66], [2.96, 9.31, 25.66], [1.27, 5.09, 26.89], [3.59, 2.55, 27.07], [4.05, 7.62, 27.07], [1.28, 10.18, 27.23], [4.69, 4.21, 28.49], [2.95, 5.96, 28.49], [0.45, 8.53, 28.7], [2.11, 1.63, 28.7], [0.05, 3.8, 48.45], [0.04, 1.24, 47.64], [3.86, 2.52, 46.29], [1.31, 2.52, 46.29], [0.04, 3.79, 44.96], [0.04, 1.24, 44.08], [0.05, 3.79, 42.09], [0.05, 1.25, 41.23], [3.87, 2.52, 39.88], [1.32, 2.52, 39.88], [0.05, 3.79, 38.53], [0.05, 1.24, 37.67], [0.04, 3.79, 35.68], [0.04, 1.26, 34.8], [3.85, 2.52, 33.46], [1.31, 2.52, 33.46], [0.04, 3.79, 32.11], [5.08, 1.23, 31.31], [0.05, 8.89, 48.45], [0.04, 6.34, 47.64], [3.86, 7.61, 46.29], [1.31, 7.61, 46.29], [0.04, 8.89, 44.96], [0.04, 6.33, 44.08], [0.05, 8.88, 42.09], [0.05, 6.34, 41.23], [3.87, 7.61, 39.88], [1.32, 7.61, 39.88], [0.05, 8.89, 38.53], [0.05, 6.34, 37.67], [0.04, 8.88, 35.68], [0.03, 6.34, 34.79], [3.85, 7.61, 33.46], [1.3, 7.61, 33.46], [0.02, 8.9, 32.13], [0.03, 6.32, 31.27], [2.59, 6.34, 48.45], [2.58, 3.79, 47.64], [1.31, 5.06, 46.29], [3.86, 5.06, 46.29], [2.58, 6.34, 44.96], [2.59, 3.79, 44.08], [2.59, 6.34, 42.09], [2.6, 3.79, 41.23], [1.32, 5.06, 39.88], [3.87, 5.06, 39.88], [2.59, 6.34, 38.53], [2.6, 3.79, 37.67], [2.58, 6.34, 35.68], [2.58, 3.8, 34.79], [1.31, 5.07, 33.45], [3.85, 5.07, 33.45], [2.58, 6.35, 32.11], [2.57, 3.81, 31.27], [2.59, 1.25, 48.45], [2.58, 8.88, 47.64], [1.31, 10.16, 46.29], [3.86, 10.16, 46.29], [2.58, 1.24, 44.96], [2.59, 8.88, 44.08], [2.59, 1.24, 42.09], [2.6, 8.89, 41.23], [1.32, 10.16, 39.88], [3.87, 10.16, 39.88], [2.59, 1.24, 38.53], [2.6, 8.89, 37.67], [2.58, 1.25, 35.69], [2.57, 8.88, 34.81], [1.31, 10.16, 33.48], [3.85, 10.16, 33.48], [2.6, 1.23, 32.12], [2.61, 8.9, 31.31]], "relaxed_positions_A": [[4.74, 1.58, 7.55], [2.9, 8.61, 7.55], [0.4, 5.96, 7.83], [2.15, 4.23, 7.83], [3.82, 10.19, 9.04], [1.52, 7.64, 9.23], [1.03, 2.56, 9.23], [3.82, 5.1, 9.43], [0.41, 9.31, 10.63], [2.15, 0.88, 10.63], [4.72, 3.49, 10.91], [2.92, 6.7, 10.91], [0.36, 6.69, 13.53], [2.18, 3.5, 13.53], [4.69, 0.87, 13.77], [2.95, 9.32, 13.77], [1.27, 5.09, 15.02], [3.6, 2.55, 15.19], [4.04, 7.64, 15.19], [1.27, 0.0, 15.37], [4.69, 4.22, 16.62], [2.95, 5.97, 16.62], [0.36, 8.6, 16.85], [2.18, 1.59, 16.85], [4.73, 1.59, 19.45], [2.91, 8.6, 19.45], [0.4, 5.97, 19.69], [2.15, 4.22, 19.69], [3.82, 0.0, 20.94], [1.5, 7.64, 21.11], [1.05, 2.55, 21.11], [3.82, 5.09, 21.29], [0.4, 9.32, 22.54], [2.15, 0.87, 22.54], [4.73, 3.5, 22.77], [2.91, 6.69, 22.77], [0.36, 6.67, 25.38], [2.2, 3.5, 25.38], [4.69, 0.87, 25.65], [2.96, 9.31, 25.65], [1.28, 5.08, 26.87], [3.6, 2.55, 27.06], [4.05, 7.62, 27.05], [1.28, 10.18, 27.24], [4.7, 4.22, 28.47], [2.95, 5.95, 28.47], [0.42, 8.53, 28.69], [2.13, 1.64, 28.69], [0.03, 3.8, 48.44], [0.02, 1.24, 47.63], [3.84, 2.52, 46.28], [1.3, 2.52, 46.28], [0.02, 3.79, 44.95], [0.03, 1.24, 44.07], [0.03, 3.79, 42.08], [0.04, 1.25, 41.22], [3.85, 2.52, 39.87], [1.31, 2.52, 39.87], [0.03, 3.79, 38.52], [0.04, 1.24, 37.66], [0.04, 3.79, 35.67], [0.04, 1.25, 34.82], [3.86, 2.52, 33.47], [1.31, 2.52, 33.47], [0.04, 3.78, 32.12], [5.13, 1.23, 31.33], [0.03, 8.89, 48.44], [0.02, 6.34, 47.63], [3.84, 7.61, 46.28], [1.3, 7.61, 46.28], [0.02, 8.89, 44.95], [0.03, 6.33, 44.07], [0.03, 8.89, 42.08], [0.04, 6.34, 41.22], [3.85, 7.61, 39.87], [1.31, 7.61, 39.87], [0.03, 8.89, 38.52], [0.04, 6.34, 37.66], [0.03, 8.88, 35.68], [0.03, 6.33, 34.8], [3.85, 7.61, 33.47], [1.3, 7.61, 33.47], [0.03, 8.9, 32.15], [0.02, 6.34, 31.29], [2.58, 6.35, 48.44], [2.57, 3.79, 47.63], [1.3, 5.06, 46.28], [3.84, 5.06, 46.28], [2.57, 6.34, 44.95], [2.57, 3.79, 44.07], [2.58, 6.34, 42.08], [2.58, 3.79, 41.22], [1.31, 5.06, 39.87], [3.85, 5.07, 39.87], [2.58, 6.34, 38.52], [2.58, 3.79, 37.66], [2.58, 6.34, 35.66], [2.58, 3.79, 34.8], [1.31, 5.06, 33.46], [3.85, 5.06, 33.45], [2.58, 6.34, 32.13], [2.59, 3.8, 31.29], [2.58, 1.25, 48.44], [2.57, 8.88, 47.63], [1.3, 10.16, 46.28], [3.84, 10.16, 46.28], [2.57, 1.25, 44.95], [2.57, 8.88, 44.07], [2.58, 1.24, 42.08], [2.58, 8.89, 41.22], [1.31, 10.16, 39.87], [3.85, 10.16, 39.87], [2.58, 1.24, 38.52], [2.58, 8.89, 37.66], [2.58, 1.25, 35.68], [2.58, 8.88, 34.82], [1.31, 10.16, 33.49], [3.85, 10.16, 33.49], [2.59, 1.23, 32.15], [2.58, 8.9, 31.33]], "largest_force_eV_per_A": 0.064}, "notes_on_the_results": {"warnings": ["In the slab of BiOF, the elements' potentials have shifted from the bulk's by amounts that differ by 0.36 eV, and their mean places its edges.", "The comparison with measurements had no search of the whole zone, and took every spin–orbit shift from r²SCAN, so it doesn't test how the edges of GeAsSe and BiOF are found here."]}, "run_times": ["structure search with the learned potential PET-MAD and D3 (120 atoms): 351 s on 16 vCPUs (AMD EPYC).", "r²SCAN+rVV10 potentials and edges of a bulk crystal in our DFT code, 2 runs (6 to 24 atoms): 4 to 32 s each on 16 vCPUs (AMD EPYC, Intel Xeon).", "HSE06 band edges of a bulk crystal in our DFT code (24 atoms): 33 s on 60 vCPUs (Intel Xeon).", "HSE06 band edges of a bulk crystal in our DFT code (6 atoms): 6 s on 16 vCPUs (AMD EPYC).", "r²SCAN+rVV10 relaxation of a slab in our DFT code, 3 runs (48 to 120 atoms): 44 to 355 s each on 16 vCPUs (AMD EPYC).", "r²SCAN+rVV10 single point of a slab in our DFT code, 3 runs (48 to 120 atoms): 24 to 168 s each on 16 vCPUs (AMD EPYC).", "HSE06 band edges of GeAsSe, at listed points and over the zone, in our DFT code (24 atoms): 42 s on 16 vCPUs (Intel Xeon).", "HSE06 band edges of BiOF, at listed points and over the zone, in our DFT code (6 atoms): 12 s on 16 vCPUs (AMD EPYC).", "HSE06 band edges of BiOF over the zone, without and with spin–orbit coupling, each started from r²SCAN, in our DFT code (6 atoms): 38 s on 16 vCPUs (Intel Xeon)."]}